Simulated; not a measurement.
{"material": "P-6m2 WC(11-20) on Pca2₁ ZrO₂(210)", "family": "metals on semiconductors and insulators", "design": {"substrate": "ZrO2 Pca2_1", "film": "WC", "fit": 1}, "method": "One abrupt interface between two stoichiometric slabs in vacuum, at 0 K, with the film strained to the substrate. Indices are on the axes of each space group's standard setting. Each crystal was relaxed beforehand in r²SCAN+rVV10 in VASP. The learned potential PET-MAD ranked its faces and endings, and with D3 chose the arrangement, and but for magnetic metals and some other magnets set the film's thinning and inner displacements and each slab's far face, which DFT holds as they are. r²SCAN+rVV10 in our DFT code (PAW, 480 eV, dipole correction) relaxed up to 6 Å on each side of the interface, and the same atoms of each slab alone, for up to three pairs of endings. The values are those of the pair with the highest work of separation less the cost of its two cuts, which is the potential's less what the bare slabs gain in DFT. Band edges are those of the unstrained bulk crystals in HSE06, plus any spin–orbit shift from r²SCAN in VASP, lined up by the atoms' potentials in each slab's middle, and followed to the interface along any field there.", "check_against_measurements": {"summary": "The barriers were compared with published measurements on 249 pairs, whatever face was measured and with a pair's two barriers related by its measured gap, and were 0.45 eV off for electrons and 0.53 for holes (root mean square), with the largest misses on wide gaps. Their differences between two substrates under one metal beat predicting none, though for electrons only narrowly without the gaps of over 5 eV, but those between two metals on one substrate didn't: they were 0.44 eV off against 0.38, though 70% of those measured at 0.2 eV or more had the right sign. The works were compared with those of 62 pairs, mostly from liquid drops on ceramics or glass and then raised by 28% (the median by which the solid metals' calculated surface energies exceed their liquids' measured surface tensions), and were 0.76 J/m² too high on average, most of all on nitrides, SiC and diamond, and their differences were worse than predicting none (1.04 against 0.54 J/m²). The dipole is unchecked. Where two metals' barriers were calculated to differ by 0.65 eV or more, the measured difference was typically a third of that, so a ranking of metals is the calculation's, and may not hold in real contacts. The 25 electron barriers that were calculated at 0.6 eV or less, with 1.5 eV or more for holes, were 0.5 eV too low on average. About a fifth of the library was added after this comparison: most of its magnets, ordered alloys and semimetals, every crystal of over 24 atoms, and those with Pr, Nd or a noble gas. Eleven electron barriers with those metals, seven of them Cr's, were then 0.77 eV off, or 0.43 without Cr on BN, which was 2.2 eV too low. Three more were stopped unfinished.", "properties": {"electron barrier": {"bar": "missed, with an error in a change of substrate of 0.63 eV, against a bar of 0.40 and 1.31 for predicting no change", "least_change_taken_as_resolved": "0.65 eV"}, "hole barrier": {"bar": "missed, with an error in a change of substrate of 0.80 eV, against a bar of 0.40 and 1.71 for predicting no change", "least_change_taken_as_resolved": "0.8 eV"}}, "failed": {"a barrier's change between two metals on one substrate": "an error of 0.44 eV, against a bar of 0.40 and 0.38 for predicting no change", "work of separation": "an error in a change of 1.04 J/m², against a bar of 0.45 and 0.54 for predicting no change"}}, "known_limit": "Against measurements of liquid metals on crystals with a gap, this method's works of separation did worse than predicting no change. They are those of ideal, clean faces, and can be many times the measured ones, above all on diamond, SiC and nitrides.", "warnings": ["Nothing tests how far the two crystals would react in time, or whether this interface could be grown. Other faces, endings or oxygen contents can give very different values."], "substrate": {"formula": "ZrO2", "space_group": "Pca2_1", "lattice_lengths_A": [5.272, 5.064, 5.085], "face": "(210)", "cells_in_the_ending": 1, "outer_planes_before_relaxing": "ZrO, ZrO at 0.3 Å, O₃ at 0.7 Å, O₂ at 1.1 Å", "on_the_relaxed_bare_face": "each element's outermost atom lies at a depth of 0.0 Å for O and 0.7 Å for Zr", "hse06_gap_eV": 5.5, "r2scan_rvv10_gap_without_spin_orbit_coupling_eV": 4.39, "spin_orbit_coupling_included": true, "bare_ionisation_energy_eV": 7.57, "bare_electron_affinity_eV": 2.07}, "film": {"formula": "WC", "space_group": "P-6m2", "lattice_lengths_A": [2.905, 2.905, 2.833], "face": "(11-20)", "cells_in_the_ending": 1, "outer_planes_before_relaxing": "WC, WC at 1.5 Å, WC at 2.9 Å", "on_the_relaxed_bare_face": "each element's outermost atom lies at a depth of 0.0 Å for W and 0.1 Å for C", "note": "The lattice lengths are the unstrained crystal's, and the bare levels the strained film's.", "bare_work_function_eV": 4.81}, "fit": "4 cells of WC(11-20) on 1 of ZrO₂(210), with [1-100] along [001], in 58.1 Å² and 160 atoms; the film is strained by +1.1% and +0.8% in the plane and −0.5% along its normal", "values": {"electron_barrier_eV": 1.37, "hole_barrier_eV": 4.13, "work_of_separation_J_per_m2": 2.26, "shortest_distance_across_A": 1.98, "interface_dipole_eV": 1.38}, "standard_errors": {}, "definitions": {"electron_barrier_eV": "The substrate's conduction edge less the Fermi level.", "hole_barrier_eV": "The Fermi level less the substrate's valence edge.", "work_of_separation_J_per_m2": "The energy to part the interface into two relaxed slabs, with the film still strained.", "shortest_distance_across_A": "The shortest distance between an atom of the substrate and one of the film.", "interface_dipole_eV": "How far joining raises the film's levels against the substrate's, from where a common vacuum level puts them."}, "search": ["the learned potential PET-MAD, with D3's dispersion, relaxed 32 placings, and has a work of separation of 2.63 J/m² for this one", "ZrO₂ ends, before relaxing and in one cell of its face, in ZrO, ZrO at 0.3 Å, O₃ at 0.7 Å, O₂ at 1.1 Å", "WC ends, before relaxing and in one cell of its face, in WC, WC at 1.5 Å, WC at 2.9 Å"], "other_endings": [], "bonding": "shortest distance across 1.98 Å (W–O, the film's atom first); contacts within 1.17 times their covalent radii and 0.7 Å of both atoms' shortest: W–O 6.9 per nm² at 1.98–2.14 Å, C–Zr 3.4 per nm² at 2.27–2.47 Å", "structure": {"cell_A": [[5.085, 0.0, 0.0], [0.0, 11.418, 0.0], [0.0, 0.0, 43.2]], "symbols": "O Zr Zr O O O O O O Zr Zr O O Zr Zr O O O O O O Zr Zr O O Zr Zr O O O O O O Zr Zr O O Zr Zr O O O O O O Zr Zr O O Zr Zr O O O O O O Zr Zr O O Zr Zr O O O O O O Zr Zr O O Zr Zr O O O O O O Zr Zr O O Zr Zr O O O O O O Zr Zr O W C W C W C W C W C W C W C W C W C W C W C W C W C W C W C W C W C W C W C W C W C W C W C W C W C W C W C W C W C W C W C W C", "substrate_atoms": 96, "positions_from_the_learned_potential_A": [[0.91, 6.38, 6.69], [2.08, 5.04, 7.5], [0.16, 10.7, 7.34], [1.18, 0.81, 6.67], [1.36, 9.08, 7.48], [3.96, 8.96, 7.65], [0.93, 3.41, 7.65], [3.45, 3.36, 7.75], [3.49, 0.03, 8.06], [2.28, 1.73, 8.1], [0.13, 7.46, 8.21], [3.49, 6.18, 8.4], [0.96, 10.99, 9.16], [2.65, 9.58, 9.08], [4.88, 3.67, 9.35], [0.99, 5.55, 9.21], [1.15, 2.08, 9.79], [3.71, 1.99, 10.01], [1.34, 8.08, 9.91], [3.89, 8.02, 10.1], [3.23, 4.45, 10.42], [2.62, 6.39, 10.44], [5.04, 0.49, 10.75], [3.32, 10.7, 10.72], [0.66, 3.89, 11.44], [2.47, 2.77, 11.52], [0.02, 8.29, 11.79], [0.74, 10.19, 11.79], [1.27, 6.56, 12.1], [3.81, 6.48, 12.26], [1.27, 1.2, 12.28], [3.81, 1.11, 12.44], [3.25, 8.91, 12.72], [2.55, 10.82, 12.75], [0.01, 4.96, 13.04], [3.25, 3.83, 13.05], [0.71, 8.34, 13.82], [2.55, 7.21, 13.84], [0.01, 1.35, 14.13], [0.71, 3.26, 14.15], [1.27, 11.06, 14.44], [3.81, 10.97, 14.6], [1.27, 5.69, 14.62], [3.81, 5.61, 14.78], [3.25, 1.98, 15.06], [2.55, 3.9, 15.09], [0.01, 9.46, 15.38], [3.25, 8.33, 15.39], [0.71, 1.41, 16.16], [2.55, 0.28, 16.18], [0.01, 5.84, 16.46], [0.71, 7.75, 16.49], [1.27, 4.13, 16.77], [3.81, 4.04, 16.94], [1.27, 10.18, 16.95], [3.81, 10.1, 17.12], [3.25, 6.47, 17.4], [2.55, 8.39, 17.43], [0.01, 2.53, 17.71], [3.25, 1.4, 17.73], [0.71, 5.9, 18.5], [2.55, 4.77, 18.52], [0.01, 10.33, 18.8], [0.71, 0.83, 18.83], [1.27, 8.62, 19.11], [3.81, 8.54, 19.28], [1.27, 3.26, 19.29], [3.81, 3.15, 19.52], [3.32, 10.98, 19.81], [2.53, 1.44, 19.74], [5.06, 6.99, 19.99], [3.24, 5.88, 20.09], [0.84, 10.46, 20.82], [2.54, 9.21, 20.85], [0.04, 3.36, 21.14], [0.72, 5.28, 21.1], [1.33, 1.79, 21.44], [3.86, 1.62, 21.77], [1.2, 7.73, 21.54], [3.73, 7.53, 21.95], [3.48, 4.12, 22.22], [2.41, 5.81, 22.07], [0.05, 0.08, 22.33], [3.39, 10.29, 22.38], [1.13, 3.71, 23.28], [2.67, 2.34, 23.34], [5.05, 7.86, 23.45], [0.81, 9.68, 23.41], [1.38, 6.39, 23.78], [4.11, 6.33, 24.72], [1.32, 0.79, 23.71], [3.74, 0.71, 24.53], [3.74, 8.93, 24.7], [2.44, 10.51, 24.25], [0.44, 4.81, 24.84], [3.89, 3.43, 24.71], [0.8, 0.58, 36.53], [4.43, 2.01, 36.51], [3.45, 0.58, 35.26], [1.77, 2.01, 35.22], [0.92, 0.58, 33.76], [4.29, 2.01, 33.76], [3.45, 0.58, 32.33], [1.75, 2.01, 32.32], [0.9, 0.58, 30.86], [4.29, 2.01, 30.87], [3.45, 0.58, 29.43], [1.75, 2.01, 29.41], [0.93, 0.58, 27.92], [4.28, 2.01, 27.96], [3.39, 0.61, 26.57], [1.88, 2.02, 26.65], [0.8, 3.44, 36.53], [4.43, 4.86, 36.51], [3.45, 3.44, 35.26], [1.77, 4.86, 35.22], [0.92, 3.44, 33.76], [4.29, 4.86, 33.76], [3.45, 3.44, 32.33], [1.75, 4.86, 32.32], [0.9, 3.44, 30.86], [4.29, 4.86, 30.88], [3.44, 3.44, 29.44], [1.74, 4.86, 29.42], [0.89, 3.44, 27.93], [4.26, 4.86, 27.96], [3.34, 3.43, 26.58], [1.81, 4.87, 26.6], [0.8, 6.29, 36.53], [4.43, 7.72, 36.51], [3.45, 6.29, 35.26], [1.77, 7.72, 35.22], [0.92, 6.29, 33.76], [4.29, 7.72, 33.76], [3.45, 6.29, 32.33], [1.75, 7.72, 32.32], [0.9, 6.29, 30.87], [4.29, 7.72, 30.88], [3.44, 6.29, 29.44], [1.75, 7.72, 29.43], [0.89, 6.29, 27.96], [4.29, 7.7, 27.98], [3.34, 6.31, 26.57], [1.86, 7.7, 26.69], [0.8, 9.14, 36.53], [4.43, 10.57, 36.51], [3.45, 9.15, 35.26], [1.77, 10.57, 35.22], [0.92, 9.15, 33.76], [4.29, 10.57, 33.76], [3.45, 9.15, 32.33], [1.75, 10.57, 32.32], [0.9, 9.15, 30.86], [4.29, 10.58, 30.88], [3.45, 9.15, 29.45], [1.75, 10.58, 29.41], [0.92, 9.15, 27.94], [4.3, 10.58, 27.95], [3.39, 9.12, 26.63], [1.88, 10.57, 26.57]], "relaxed_positions_A": [[0.91, 6.38, 6.69], [2.08, 5.04, 7.5], [0.16, 10.7, 7.34], [1.18, 0.81, 6.67], [1.36, 9.08, 7.48], [3.96, 8.96, 7.65], [0.93, 3.41, 7.65], [3.45, 3.36, 7.75], [3.49, 0.03, 8.06], [2.28, 1.73, 8.1], [0.13, 7.46, 8.21], [3.49, 6.18, 8.4], [0.96, 10.99, 9.16], [2.65, 9.58, 9.08], [4.88, 3.67, 9.35], [0.99, 5.55, 9.21], [1.15, 2.08, 9.79], [3.71, 1.99, 10.01], [1.34, 8.08, 9.91], [3.89, 8.02, 10.1], [3.23, 4.45, 10.42], [2.62, 6.39, 10.44], [5.04, 0.49, 10.75], [3.32, 10.7, 10.72], [0.66, 3.89, 11.44], [2.47, 2.77, 11.52], [0.02, 8.29, 11.79], [0.74, 10.19, 11.79], [1.27, 6.56, 12.1], [3.81, 6.48, 12.26], [1.27, 1.2, 12.28], [3.81, 1.11, 12.44], [3.25, 8.91, 12.72], [2.55, 10.82, 12.75], [0.01, 4.96, 13.04], [3.25, 3.83, 13.05], [0.71, 8.34, 13.82], [2.55, 7.21, 13.84], [0.01, 1.35, 14.13], [0.71, 3.26, 14.15], [1.27, 11.06, 14.44], [3.81, 10.97, 14.6], [1.27, 5.69, 14.62], [3.81, 5.61, 14.78], [3.25, 1.98, 15.06], [2.55, 3.9, 15.09], [0.01, 9.46, 15.38], [3.25, 8.33, 15.39], [0.71, 1.41, 16.16], [2.55, 0.28, 16.18], [0.01, 5.84, 16.46], [0.71, 7.75, 16.49], [1.27, 4.13, 16.77], [3.81, 4.04, 16.94], [1.27, 10.18, 16.95], [3.81, 10.1, 17.12], [3.25, 6.47, 17.4], [2.55, 8.39, 17.43], [0.01, 2.53, 17.71], [3.25, 1.4, 17.73], [0.71, 5.9, 18.5], [2.55, 4.77, 18.52], [0.01, 10.33, 18.8], [0.71, 0.83, 18.83], [1.27, 8.62, 19.11], [3.81, 8.54, 19.28], [1.27, 3.26, 19.29], [3.82, 3.14, 19.51], [3.3, 10.98, 19.77], [2.53, 1.45, 19.79], [5.05, 6.98, 20.03], [3.24, 5.86, 20.07], [0.81, 10.46, 20.81], [2.51, 9.22, 20.85], [0.04, 3.38, 21.18], [0.74, 5.28, 21.09], [1.29, 1.76, 21.43], [3.83, 1.62, 21.76], [1.21, 7.72, 21.54], [3.75, 7.5, 21.93], [3.5, 4.12, 22.23], [2.41, 5.82, 22.13], [0.02, 0.09, 22.37], [3.37, 10.27, 22.37], [1.13, 3.71, 23.24], [2.67, 2.35, 23.38], [5.04, 7.84, 23.47], [0.8, 9.68, 23.37], [1.38, 6.4, 23.79], [4.07, 6.3, 24.63], [1.32, 0.79, 23.72], [3.75, 0.65, 24.45], [3.75, 8.93, 24.69], [2.42, 10.49, 24.24], [0.4, 4.78, 24.87], [3.94, 3.34, 24.69], [0.81, 0.58, 36.53], [4.44, 2.0, 36.51], [3.46, 0.58, 35.26], [1.78, 2.0, 35.22], [0.92, 0.58, 33.76], [4.3, 2.01, 33.76], [3.45, 0.58, 32.32], [1.76, 2.01, 32.32], [0.91, 0.58, 30.87], [4.31, 2.01, 30.88], [3.46, 0.58, 29.44], [1.76, 2.01, 29.42], [0.95, 0.58, 27.94], [4.31, 2.01, 27.96], [3.45, 0.58, 26.57], [1.9, 1.99, 26.65], [0.81, 3.43, 36.53], [4.44, 4.86, 36.51], [3.46, 3.44, 35.26], [1.78, 4.86, 35.22], [0.92, 3.43, 33.76], [4.3, 4.86, 33.76], [3.45, 3.44, 32.32], [1.76, 4.86, 32.32], [0.91, 3.43, 30.86], [4.31, 4.86, 30.88], [3.45, 3.44, 29.45], [1.76, 4.86, 29.42], [0.91, 3.43, 27.94], [4.27, 4.87, 27.99], [3.4, 3.45, 26.59], [1.86, 4.86, 26.61], [0.81, 6.29, 36.53], [4.44, 7.71, 36.51], [3.46, 6.29, 35.26], [1.78, 7.71, 35.22], [0.92, 6.29, 33.76], [4.3, 7.71, 33.76], [3.45, 6.29, 32.32], [1.76, 7.72, 32.32], [0.91, 6.29, 30.87], [4.31, 7.72, 30.89], [3.45, 6.28, 29.44], [1.76, 7.72, 29.43], [0.91, 6.29, 27.95], [4.3, 7.7, 27.97], [3.4, 6.27, 26.57], [1.89, 7.71, 26.71], [0.81, 9.14, 36.53], [4.44, 10.57, 36.51], [3.46, 9.14, 35.26], [1.78, 10.57, 35.22], [0.92, 9.14, 33.76], [4.3, 10.57, 33.76], [3.45, 9.14, 32.32], [1.76, 10.57, 32.32], [0.91, 9.14, 30.87], [4.32, 10.57, 30.89], [3.46, 9.15, 29.46], [1.77, 10.57, 29.43], [0.94, 9.14, 27.96], [4.33, 10.58, 27.98], [3.43, 9.14, 26.64], [1.95, 10.57, 26.66]], "largest_force_eV_per_A": 0.051}, "run_times": ["structure search with the learned potential PET-MAD and D3 (160 atoms): 428 s on 16 vCPUs (AMD EPYC).", "r²SCAN+rVV10 potentials and edges of a bulk crystal in our DFT code (12 atoms): 8 s on 16 vCPUs (Intel Xeon).", "HSE06 band edges of a bulk crystal in our DFT code (12 atoms): 8 s on 16 vCPUs (AMD EPYC).", "r²SCAN+rVV10 relaxation of a slab in our DFT code, 3 runs (64 to 160 atoms): 87 to 589 s each on 16 vCPUs (AMD EPYC, Intel Xeon).", "r²SCAN+rVV10 single point of a slab in our DFT code, 3 runs (64 to 160 atoms): 99 to 535 s each on 16 vCPUs (AMD EPYC, Intel Xeon)."]}